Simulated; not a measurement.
{"series": "Defects between the sites in β-Ga2O3, at the charge 0", "what_changes": "the guest", "about": "These values are gathered from the members' own records, and the series may have further members that aren't given here. A pair of members is compared in the methods that have both. The methods disagree on it if two put it in opposite orders, each by more than any stated margin, and it's otherwise too close to tell if one is within that margin. Signs are counted likewise. A percentage is null where the mean size is within the margin. Agreement between methods doesn't show that they're right.", "quantities": [{"quantity": "the relaxation volume, in Å³", "methods_and_checks": ["Plane-wave PAW DFT, from supercells' stresses, with each method on its own lattice. Against measurements, and as a share of their mean size, HSE06 missed the volumes of 12 dopants in Si, Ge, GaAs and diamond by 20% on average, the pressure shifts of 16 levels in Si, Ge, GaAs and InP by 19%, and the traceless dipoles of 6 defects in Si and diamond by 26%, with every clear sign right. Most of those levels' shifts are largely the band's own. No other host was checked, and so no oxide or nitride."], "members": [{"member": "an interstitial C", "HSE06": 13.4, "DD-r²SCAN": 12.8, "r²SCAN": 13.3}, {"member": "an interstitial N", "HSE06": 10.6, "DD-r²SCAN": 10.2, "r²SCAN": 10.6}, {"member": "an interstitial O", "HSE06": 8.7, "DD-r²SCAN": 8.4, "r²SCAN": 8.8}], "agreement": {"margin": 0.7, "all methods": {"on_each_member's_sign": {"agree": 3, "disagree": 0}, "on_each_pair's_order": {"agree": 3, "disagree": 0}}, "DD-r²SCAN against HSE06": {"on_each_member's_sign": {"agree": 3, "disagree": 0}, "on_each_pair's_order": {"agree": 3, "disagree": 0}, "mean_difference": -0.433, "mean_absolute_difference_as_percent_of_the_mean_size": 4.0, "mean_absolute_difference_in_changes_between_members_as_percent_of_their_mean_size": 6.4}, "r²SCAN against HSE06": {"on_each_member's_sign": {"agree": 3, "disagree": 0}, "on_each_pair's_order": {"agree": 3, "disagree": 0}, "mean_difference": 0.0, "mean_absolute_difference_as_percent_of_the_mean_size": 0.6, "mean_absolute_difference_in_changes_between_members_as_percent_of_their_mean_size": 4.3}}}]}